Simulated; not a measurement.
{"material": "P-3m1 Cs₂PtC₂(11-20) on I-42d SiO₂(110)", "family": "junctions of semiconductors and insulators", "design": {"substrate": "SiO2 I-42d", "film": "Cs2PtC2", "fit": 1}, "method": "One abrupt interface between two stoichiometric slabs in vacuum, at 0 K, with the film strained to the substrate. Indices are on the axes of each space group's standard setting. Each crystal was relaxed beforehand in r²SCAN+rVV10 in VASP. The learned potential PET-MAD ranked its faces and endings, and with D3 chose the arrangement, and but for magnetic metals and some other magnets set the film's thinning and inner displacements and each slab's far face, which DFT holds as they are. r²SCAN+rVV10 in our DFT code (PAW, 480 eV, dipole correction) relaxed up to 6 Å on each side of the interface, and the same atoms of each slab alone, for up to three pairs of endings. The values are those of the pair with the highest work of separation less the cost of its two cuts, which is the potential's less what the bare slabs gain in DFT. That pair's bare substrate is then looked up in a table, made once beforehand, of the slabs that this library's calculations relaxed for the same cut of that face. The lowest in the same cell and on the same k-mesh is taken, unless one on another mesh, or in a smaller cell that tiles this one, is clearly lower. Any with more paired anions is passed over. The table's slab is run as it stands, in this cell and on this k-mesh, and here it's 1.02 J/m² lower than the search's own. So the work of separation, the substrate's bare levels and the dipole are that slab's. The bare film is the search's own, and may not be its lowest. The field that carries the joined cell's band edges to the interface is still fitted with the search's own slab. Band edges are those of the unstrained bulk crystals in HSE06, plus any spin–orbit shift, lined up by the atoms' potentials in each slab's middle, and followed to the interface along any field there. The spin–orbit shifts of Cs₂PtC₂ are from r²SCAN in VASP.", "check_against_measurements": {"summary": "The valence offsets were compared with published measurements on 103 pairs, whatever face was measured, and the conduction offsets on 40, many of them derived from measured gaps. They were 0.91 and 0.93 eV off (root mean square). Half of the valence offsets were within 0.38 eV, but 19 missed by over 1 eV, and the worst by 3.9 eV. Sorted afterwards, those with a face that is said to be made neutral by a partly filled plane, or with a warning of a field, did no better than predicting no change, and those with a gap of over 6 eV were about 1.2 eV off. The work and the dipole are unchecked. About a fifth of the library was added after this comparison: most of its magnets, ordered alloys and semimetals, every crystal of over 24 atoms, and those with Pr, Nd or a noble gas.", "properties": {"valence offset": {"bar": "missed, with a mean error in a change of 0.92 eV, against a bar of 0.35 and 1.76 for predicting no change", "least_change_taken_as_resolved": "0.95 eV"}, "conduction offset": {"bar": "missed, with a mean error in a change of 0.70 eV, against a bar of 0.35 and 1.42 for predicting no change", "least_change_taken_as_resolved": "0.95 eV"}}}, "known_limit": "Our DFT code often warns that a k-mesh, which is shifted off Γ, lacks the crystal's symmetry. For 107 bulk crystals with that warning, the HSE06 gaps were within 0.1 eV of VASP's. Its effect on the slabs is untested.", "warnings": ["Nothing tests how far the two crystals would react in time, or whether this interface could be grown. Other faces, endings or oxygen contents can give very different values."], "caution": "Some of these results are doubtful; see the notes after them.", "substrate": {"formula": "SiO2", "space_group": "I-42d", "lattice_lengths_A": [4.886, 4.886, 7.298], "face": "(110)", "cells_in_the_ending": 1, "outer_planes_before_relaxing": "O, Si at 0.5 Å, O at 1.0 Å, O at 1.7 Å", "on_the_relaxed_bare_face": "each element's outermost atom lies at a depth of 0.0 Å for O and 1.1 Å for Si", "hse06_gap_eV": 7.83, "r2scan_rvv10_gap_without_spin_orbit_coupling_eV": 6.53, "spin_orbit_coupling_included": false, "bare_ionisation_energy_eV": 9.79, "bare_electron_affinity_eV": 1.96}, "film": {"formula": "Cs2PtC2", "space_group": "P-3m1", "lattice_lengths_A": [5.638, 5.638, 5.199], "face": "(11-20)", "cells_in_the_ending": 1, "outer_planes_before_relaxing": "Cs₂PtC₂, Cs₂PtC₂ at 2.8 Å", "on_the_relaxed_bare_face": "each element's outermost atom lies at a depth of 0.0 Å for Cs, 0.4 Å for C and 0.4 Å for Pt", "note": "The lattice lengths are the unstrained crystal's, and the bare levels the strained film's.", "hse06_gap_eV": 1.51, "r2scan_rvv10_gap_without_spin_orbit_coupling_eV": 1.31, "spin_orbit_coupling_included": true, "bare_ionisation_energy_eV": 2.65, "bare_electron_affinity_eV": 1.14}, "fit": "1 cell of Cs₂PtC₂(11-20) on 2 of SiO₂(110), with [0001] along [1-11], in 50.4 Å² and 106 atoms; the film is strained by +3.9% and −4.4% in the plane and −0.6% along its normal", "values": {"valence_offset_eV": 5.65, "conduction_offset_eV": -0.66, "work_of_separation_J_per_m2": 0.98, "shortest_distance_across_A": 2.28, "interface_dipole_eV": -1.49, "alignment": "straddling (type I), with the lower conduction edge in Cs₂PtC₂ and the higher valence edge in Cs₂PtC₂"}, "standard_errors": {"valence_offset_eV": 0.05, "conduction_offset_eV": 0.05, "interface_dipole_eV": 0.05}, "definitions": {"valence_offset_eV": "The film's valence edge less the substrate's.", "conduction_offset_eV": "The film's conduction edge less the substrate's.", "work_of_separation_J_per_m2": "The energy to part the interface into two relaxed slabs, with the film still strained.", "shortest_distance_across_A": "The shortest distance between an atom of the substrate and one of the film.", "interface_dipole_eV": "How far joining raises the film's levels against the substrate's, from where a common vacuum level puts them.", "standard_errors": "Rough allowances for tied endings, a field in a slab, charge in r²SCAN's bands or a semimetal's gap on the k-mesh. They aren't statistical, and leave out the method's own error."}, "search": ["the learned potential PET-MAD, with D3's dispersion, relaxed 32 placings, and has a work of separation of 2.04 J/m² for this one, against its own bare slabs", "SiO₂ ends, before relaxing and in one cell of its face, in O, Si at 0.5 Å, O at 1.0 Å, O at 1.7 Å", "Cs₂PtC₂ ends, before relaxing and in one cell of its face, in Cs₂PtC₂, Cs₂PtC₂ at 2.8 Å"], "other_endings": [], "bonding": "shortest distance across 2.28 Å (Pt–Si, the film's atom first); contacts within 1.17 times their covalent radii and 0.7 Å of both atoms' shortest: Pt–Si 2.0 per nm² at 2.28 Å, Cs–O 13.9 per nm² at 2.90–3.34 Å, Cs–Si 2.0 per nm² at 3.72 Å", "structure": {"cell_A": [[5.025, 0.0, 0.0], [-0.55, 10.035, 0.0], [0.0, 0.0, 53.76]], "symbols": "O Si O O Si O O Si O O Si O O Si O O Si O O Si O O Si O O Si O O Si O O Si O O Si O O Si O O Si O O Si O O Si O O Si O O Si O O Si O O Si O O Si O O Si O Cs Cs Pt C C Cs Cs Pt C C Cs Cs Pt C C Cs Cs Pt C C Cs Cs Pt C C Cs Cs Pt C C Cs Cs Pt C C Cs Cs Pt C C", "substrate_atoms": 66, "positions_from_the_learned_potential_A": [[0.73, 2.08, 6.72], [1.91, 2.48, 7.58], [2.5, 3.94, 7.86], [2.73, 1.49, 8.54], [1.98, 10.01, 9.07], [0.75, 4.74, 9.6], [3.26, 4.74, 10.29], [-0.54, 10.03, 10.82], [0.19, 1.53, 11.31], [0.05, 4.03, 12.06], [-0.14, 2.51, 12.55], [3.38, 2.24, 13.04], [0.86, 2.24, 13.79], [2.38, 2.51, 14.28], [2.56, 4.03, 14.77], [2.7, 1.53, 15.51], [2.51, 0.0, 16.0], [0.73, 4.75, 16.5], [3.24, 4.75, 17.24], [0.0, -0.0, 17.73], [0.19, 1.53, 18.22], [0.05, 4.03, 18.97], [-0.14, 2.51, 19.46], [3.4, 2.31, 20.08], [0.88, 2.25, 20.71], [2.36, 2.51, 21.29], [2.46, 3.98, 21.99], [2.66, 1.45, 22.5], [1.95, 9.89, 22.79], [0.85, 5.13, 23.76], [3.4, 5.06, 24.2], [4.5, 9.07, 24.45], [-0.23, 9.78, 25.82], [0.45, 7.1, 6.72], [1.63, 7.49, 7.58], [2.22, 8.96, 7.86], [2.46, 6.5, 8.54], [2.25, 4.99, 9.07], [0.48, 9.76, 9.6], [2.99, 9.75, 10.29], [-0.26, 5.02, 10.82], [-0.09, 6.55, 11.31], [-0.22, 9.05, 12.06], [-0.41, 7.53, 12.55], [3.1, 7.26, 13.04], [0.59, 7.26, 13.79], [2.1, 7.53, 14.28], [2.29, 9.05, 14.77], [2.43, 6.54, 15.51], [2.24, 5.02, 16.0], [0.45, 9.76, 16.5], [2.96, 9.76, 17.24], [-0.27, 5.02, 17.73], [-0.09, 6.54, 18.22], [-0.22, 9.05, 18.97], [-0.41, 7.53, 19.46], [3.08, 7.2, 19.85], [0.56, 7.24, 20.71], [2.1, 7.53, 21.07], [2.32, 9.09, 21.44], [2.49, 6.62, 22.34], [2.29, 5.19, 23.04], [0.44, 9.57, 23.22], [2.96, 9.46, 23.99], [-0.27, 5.83, 24.73], [-0.39, 7.42, 24.5], [2.32, 2.75, 47.01], [3.32, 6.79, 47.04], [0.04, 9.77, 46.45], [1.93, 9.76, 46.47], [3.18, 9.81, 46.47], [1.65, 8.05, 43.87], [4.17, 1.52, 43.89], [0.31, 4.8, 44.35], [2.19, 4.76, 44.31], [3.44, 4.82, 44.3], [1.92, 3.12, 41.23], [3.92, 6.49, 41.23], [0.12, 9.82, 41.23], [2.0, 9.83, 41.23], [3.25, 9.82, 41.23], [1.65, 8.13, 38.43], [4.2, 1.47, 38.42], [0.39, 4.8, 38.43], [2.28, 4.81, 38.43], [3.53, 4.8, 38.43], [1.92, 3.12, 35.63], [3.92, 6.49, 35.62], [0.12, 9.82, 35.63], [2.0, 9.83, 35.62], [3.25, 9.82, 35.62], [1.65, 8.13, 32.82], [4.2, 1.47, 32.82], [0.39, 4.8, 32.82], [2.28, 4.81, 32.82], [3.53, 4.8, 32.82], [2.1, 3.0, 29.66], [3.93, 6.64, 30.0], [0.2, 9.86, 30.2], [2.09, 9.85, 30.2], [3.33, 9.86, 30.17], [2.12, 8.68, 27.08], [3.74, 2.28, 25.35], [0.15, 5.29, 26.9], [2.04, 5.26, 27.11], [3.28, 5.24, 27.13]], "relaxed_positions_A": [[0.73, 2.08, 6.72], [1.91, 2.48, 7.58], [2.5, 3.94, 7.86], [2.73, 1.49, 8.54], [1.98, 10.01, 9.07], [0.75, 4.74, 9.6], [3.26, 4.74, 10.29], [-0.54, 10.03, 10.82], [0.19, 1.53, 11.31], [0.05, 4.03, 12.06], [-0.14, 2.51, 12.55], [3.38, 2.24, 13.04], [0.86, 2.24, 13.79], [2.38, 2.51, 14.28], [2.56, 4.03, 14.77], [2.7, 1.53, 15.51], [2.51, 0.0, 16.0], [0.73, 4.75, 16.5], [3.24, 4.75, 17.24], [0.0, 0.0, 17.73], [0.19, 1.53, 18.22], [0.05, 4.03, 18.97], [-0.14, 2.51, 19.46], [3.4, 2.32, 20.07], [0.88, 2.24, 20.69], [2.35, 2.5, 21.29], [2.44, 3.98, 21.96], [2.65, 1.43, 22.49], [1.97, 9.87, 22.77], [0.88, 5.17, 23.76], [3.45, 5.02, 24.16], [4.53, 9.06, 24.42], [-0.17, 9.83, 25.74], [0.45, 7.1, 6.72], [1.63, 7.49, 7.58], [2.22, 8.96, 7.86], [2.46, 6.5, 8.54], [2.25, 4.99, 9.07], [0.48, 9.76, 9.6], [2.99, 9.75, 10.29], [-0.26, 5.02, 10.82], [-0.09, 6.55, 11.31], [-0.22, 9.05, 12.06], [-0.41, 7.53, 12.55], [3.1, 7.26, 13.04], [0.59, 7.26, 13.79], [2.1, 7.53, 14.28], [2.29, 9.05, 14.77], [2.43, 6.54, 15.51], [2.24, 5.02, 16.0], [0.45, 9.76, 16.5], [2.96, 9.76, 17.24], [-0.27, 5.02, 17.73], [-0.09, 6.54, 18.22], [-0.22, 9.05, 18.97], [-0.41, 7.53, 19.46], [3.08, 7.19, 19.82], [0.57, 7.24, 20.7], [2.11, 7.53, 21.07], [2.35, 9.09, 21.41], [2.52, 6.61, 22.32], [2.32, 5.18, 23.04], [0.45, 9.48, 23.15], [2.97, 9.44, 23.96], [-0.26, 5.81, 24.74], [-0.41, 7.41, 24.52], [2.39, 2.88, 46.91], [3.38, 6.92, 46.94], [0.11, 9.9, 46.35], [2.0, 9.89, 46.36], [3.25, 9.94, 46.37], [1.72, 8.18, 43.77], [4.23, 1.65, 43.78], [0.37, 4.93, 44.25], [2.26, 4.89, 44.2], [3.51, 4.95, 44.2], [1.99, 3.25, 41.13], [3.99, 6.62, 41.12], [0.18, 9.95, 41.13], [2.07, 9.96, 41.13], [3.32, 9.95, 41.13], [1.71, 8.26, 38.33], [4.26, 1.6, 38.32], [0.46, 4.93, 38.33], [2.34, 4.94, 38.32], [3.6, 4.93, 38.32], [1.99, 3.25, 35.52], [3.99, 6.62, 35.52], [0.18, 9.95, 35.52], [2.07, 9.96, 35.52], [3.32, 9.95, 35.52], [1.71, 8.26, 32.72], [4.26, 1.6, 32.72], [0.46, 4.93, 32.72], [2.34, 4.94, 32.72], [3.6, 4.93, 32.72], [2.11, 3.13, 29.82], [3.95, 6.74, 30.0], [0.15, 9.97, 30.04], [2.03, 9.97, 30.04], [3.29, 9.99, 30.01], [2.11, 8.62, 27.08], [3.5, 2.16, 25.63], [0.15, 5.26, 26.92], [2.04, 5.23, 27.04], [3.29, 5.24, 27.07]], "largest_force_eV_per_A": 0.046}, "notes_on_the_results": {"warnings": ["The slab of Cs₂PtC₂ carries a field, by which its levels are put 0.35 eV higher at the interface than in its middle. The values are less sure for that.", "In the slab of Cs₂PtC₂, the elements' potentials have shifted from the bulk's by amounts that differ by 0.40 eV, and their mean places its edges.", "The joined cell has rearranged, moving an atom of O in SiO₂ by 1.8 Å and an atom of Cs in Cs₂PtC₂ by 1.8 Å, and another search could end elsewhere.", "Alone, the slab of SiO₂ has rearranged, moving an atom of O by 2.7 Å. Its bare levels are that slab's, and the work is measured against it.", "The method joins the film to the table's slab again only where under 0.5 J/m² of work is left, so this joined cell is the search's own, and may not be the lowest. A lower one would have a higher work, and could have another line-up and dipole.", "The comparison with measurements had each search's own bare slabs and joined cell, so it doesn't test a work that is found this way."]}, "run_times": ["structure search with the learned potential PET-MAD and D3 (106 atoms): 321 s on 16 vCPUs (AMD EPYC).", "r²SCAN+rVV10 potentials and edges of a bulk crystal in our DFT code, 2 runs (5 to 6 atoms): 6 s each on 16 vCPUs (AMD EPYC).", "HSE06 band edges of a bulk crystal in our DFT code, 2 runs (5 to 6 atoms): 8 s each on 16 vCPUs (AMD EPYC).", "r²SCAN+rVV10 relaxation of a slab in our DFT code, 3 runs (40 to 106 atoms): 62 to 364 s each on 16 vCPUs (Intel Xeon).", "r²SCAN+rVV10 single point of a slab in our DFT code, 3 runs (40 to 106 atoms): 31 to 105 s each on 16 vCPUs (Intel Xeon).", "r²SCAN+rVV10 single point of the table's slab in our DFT code (66 atoms): 19 s on 16 vCPUs (AMD EPYC).", "HSE06 band edges of SiO₂, at listed points and over the zone, in our DFT code (6 atoms): 9 s on 16 vCPUs (AMD EPYC).", "HSE06 band edges of Cs₂PtC₂, at listed points and over the zone, in our DFT code (5 atoms): 14 s on 16 vCPUs (Intel Xeon)."]}